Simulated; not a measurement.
{"material": "Fm-3m PbSe(100) on P6₃/mmc Sc₂O₂S(0001)", "family": "junctions of semiconductors and insulators", "design": {"substrate": "Sc2O2S", "film": "PbSe", "fit": 1}, "method": "One abrupt interface between two stoichiometric slabs in vacuum, at 0 K, with the film strained to the substrate. Indices are on the axes of each space group's standard setting. Each crystal was relaxed beforehand in r²SCAN+rVV10 in VASP. The learned potential PET-MAD ranked its faces and endings, and with D3 chose the arrangement, and but for magnetic metals and some other magnets set the film's thinning and inner displacements and each slab's far face, which DFT holds as they are. r²SCAN+rVV10 in our DFT code (PAW, 480 eV, dipole correction) relaxed up to 6 Å on each side of the interface, and the same atoms of each slab alone, for up to three pairs of endings. The values are those of the pair with the highest work of separation less the cost of its two cuts, which is the potential's less what the bare slabs gain in DFT. Band edges are those of the unstrained bulk crystals in HSE06, plus any spin–orbit shift, lined up by the atoms' potentials in each slab's middle, and followed to the interface along any field there. The spin–orbit shifts of PbSe are HSE06's own, on that build. They're how far the whole zone's edges move, against the mean potential, when the coupling is turned on.", "check_against_measurements": {"summary": "The valence offsets were compared with published measurements on 103 pairs, whatever face was measured, and the conduction offsets on 40, many of them derived from measured gaps. They were 0.91 and 0.93 eV off (root mean square). Half of the valence offsets were within 0.38 eV, but 19 missed by over 1 eV, and the worst by 3.9 eV. Sorted afterwards, those with a face that is said to be made neutral by a partly filled plane, or with a warning of a field, did no better than predicting no change, and those with a gap of over 6 eV were about 1.2 eV off. The work and the dipole are unchecked. About a fifth of the library was added after this comparison: most of its magnets, ordered alloys and semimetals, every crystal of over 24 atoms, and those with Pr, Nd or a noble gas.", "properties": {"valence offset": {"bar": "missed, with a mean error in a change of 0.92 eV, against a bar of 0.35 and 1.76 for predicting no change", "least_change_taken_as_resolved": "0.95 eV"}, "conduction offset": {"bar": "missed, with a mean error in a change of 0.70 eV, against a bar of 0.35 and 1.42 for predicting no change", "least_change_taken_as_resolved": "0.95 eV"}}}, "known_limit": "Our DFT code often warns that a k-mesh, which is shifted off Γ, lacks the crystal's symmetry. For 107 bulk crystals with that warning, the HSE06 gaps were within 0.1 eV of VASP's. Its effect on the slabs is untested.", "warnings": ["Nothing tests how far the two crystals would react in time, or whether this interface could be grown. Other faces, endings or oxygen contents can give very different values."], "caution": "Some of these results are doubtful; see the notes after them.", "substrate": {"formula": "Sc2O2S", "space_group": "P6_3/mmc", "lattice_lengths_A": [3.527, 3.527, 12.538], "face": "(0001)", "cells_in_the_ending": 1, "outer_planes_before_relaxing": "O, Sc at 0.5 Å, S at 2.3 Å", "on_the_relaxed_bare_face": "each element's outermost atom lies at a depth of 0.0 Å for O, 0.6 Å for Sc and 2.4 Å for S", "hse06_gap_eV": 3.24, "r2scan_rvv10_gap_without_spin_orbit_coupling_eV": 2.39, "spin_orbit_coupling_included": false, "bare_ionisation_energy_eV": 5.94, "bare_electron_affinity_eV": 2.7}, "film": {"formula": "PbSe", "space_group": "Fm-3m", "lattice_lengths_A": [6.145, 6.145, 6.145], "face": "(100)", "cells_in_the_ending": 1, "outer_planes_before_relaxing": "PbSe, PbSe at 3.1 Å", "on_the_relaxed_bare_face": "each element's outermost atom lies at a depth of 0.0 Å for Se and 0.0 Å for Pb", "note": "The lattice lengths are the unstrained crystal's, and the bare levels the strained film's.", "hse06_gap_eV": 0.15, "r2scan_rvv10_gap_without_spin_orbit_coupling_eV": 0.57, "spin_orbit_coupling_included": true, "bare_ionisation_energy_eV": 4.42, "bare_electron_affinity_eV": 4.26}, "fit": "3 cells of PbSe(100) on 5 of Sc₂O₂S(0001), with [001] along [1-100], in 53.9 Å² and 123 atoms; the film is strained by −0.6% and −4.3% in the plane and +0.8% along its normal", "values": {"valence_offset_eV": 1.46, "conduction_offset_eV": -1.63, "work_of_separation_J_per_m2": 0.45, "shortest_distance_across_A": 2.8, "interface_dipole_eV": -0.07, "alignment": "straddling (type I), with the lower conduction edge in PbSe and the higher valence edge in PbSe"}, "standard_errors": {}, "definitions": {"valence_offset_eV": "The film's valence edge less the substrate's.", "conduction_offset_eV": "The film's conduction edge less the substrate's.", "work_of_separation_J_per_m2": "The energy to part the interface into two relaxed slabs, with the film still strained.", "shortest_distance_across_A": "The shortest distance between an atom of the substrate and one of the film.", "interface_dipole_eV": "How far joining raises the film's levels against the substrate's, from where a common vacuum level puts them."}, "search": ["the learned potential PET-MAD, with D3's dispersion, relaxed 32 placings, and has a work of separation of 0.57 J/m² for this one", "Sc₂O₂S ends, before relaxing and in one cell of its face, in O, Sc at 0.5 Å, S at 2.3 Å", "PbSe ends, before relaxing and in one cell of its face, in PbSe, PbSe at 3.1 Å"], "other_endings": [], "bonding": "shortest distance across 2.80 Å (Pb–O, the film's atom first); contacts within 1.17 times their covalent radii and 0.7 Å of both atoms' shortest: Se–Sc 1.9 per nm² at 3.12 Å, Pb–Sc 3.7 per nm² at 3.52–3.54 Å", "structure": {"cell_A": [[0.0, 6.11, 0.0], [-8.818, -3.055, 0.0], [0.0, 0.0, 56.0]], "symbols": "O Sc S Sc O O Sc S Sc O O Sc S Sc O O Sc S Sc O O Sc S Sc O O Sc S Sc O O Sc S Sc O O Sc S Sc O O Sc S Sc O O Sc S Sc O O Sc S Sc O O Sc S Sc O O Sc S Sc O O Sc S Sc O O Sc S Sc O Pb Se Pb Se Pb Se Pb Se Pb Se Pb Se Pb Se Pb Se Pb Se Pb Se Pb Se Pb Se Pb Se Pb Se Pb Se Pb Se Pb Se Pb Se Pb Se Pb Se Pb Se Pb Se Pb Se Pb Se", "substrate_atoms": 75, "positions_from_the_learned_potential_A": [[-7.06, 2.04, 7.2], [-5.3, 1.02, 7.78], [-7.06, -0.0, 9.56], [-5.29, 1.02, 11.35], [-7.06, 2.04, 11.87], [-5.29, 1.02, 13.5], [-7.05, 2.04, 14.02], [-7.05, -0.0, 15.81], [-7.05, 2.04, 17.6], [-5.29, 1.02, 18.13], [-7.05, 2.04, 19.77], [-5.29, 1.02, 20.26], [-7.04, 0.01, 22.03], [-5.34, 1.02, 23.85], [-7.1, 2.07, 24.34], [-3.53, 2.04, 7.2], [-1.77, 1.02, 7.78], [-3.53, -0.0, 9.56], [-1.77, 1.02, 11.35], [-3.53, 2.04, 11.87], [-1.76, 1.02, 13.5], [-3.53, 2.04, 14.02], [-3.53, -0.0, 15.81], [-3.53, 2.04, 17.6], [-1.76, 1.02, 18.13], [-3.53, 2.03, 19.77], [-1.77, 1.02, 20.26], [-3.53, -0.01, 22.14], [-1.72, 1.02, 23.84], [-3.52, 1.97, 24.55], [-5.29, -1.02, 7.2], [-3.53, 4.07, 7.78], [-5.3, 3.05, 9.56], [-3.53, 4.07, 11.35], [-5.3, -1.02, 11.87], [-3.53, 4.07, 13.5], [-5.29, -1.02, 14.02], [-5.29, 3.05, 15.81], [-5.29, -1.02, 17.6], [-3.53, 4.07, 18.13], [-5.28, -1.02, 19.77], [-3.53, 4.07, 20.27], [-5.26, 3.05, 22.1], [-3.53, 4.1, 24.0], [-5.35, -1.02, 24.46], [-0.0, 2.04, 7.2], [-7.06, -2.04, 7.78], [-0.0, -0.0, 9.56], [-7.06, -2.04, 11.35], [-0.0, 2.04, 11.87], [-7.05, -2.04, 13.5], [-0.0, 2.04, 14.02], [0.0, 0.0, 15.81], [-0.0, 2.04, 17.6], [-7.05, -2.04, 18.13], [-0.0, 2.04, 19.77], [-7.05, -2.03, 20.24], [-0.02, 0.01, 22.02], [-7.07, -2.03, 23.73], [-8.78, -0.98, 24.33], [-1.77, 5.09, 7.2], [-0.0, 4.07, 7.78], [-1.77, 3.05, 9.56], [-0.0, 4.07, 11.35], [-1.77, 5.09, 11.87], [-0.0, 4.07, 13.5], [-1.76, 5.09, 14.02], [-1.76, 3.05, 15.81], [-1.76, 5.09, 17.6], [-0.0, 4.07, 18.13], [-1.77, 5.09, 19.77], [-0.0, 4.08, 20.24], [-1.8, 3.05, 22.1], [-8.81, 1.02, 23.72], [-1.7, 5.1, 24.45], [-0.54, 1.26, 48.78], [-0.54, 4.31, 48.8], [-0.54, 4.3, 45.87], [-0.54, 1.24, 45.87], [-0.55, 1.25, 42.67], [-0.55, 4.31, 42.67], [-0.55, 4.31, 39.57], [-0.55, 1.25, 39.57], [-0.55, 1.25, 36.47], [-0.55, 4.31, 36.47], [-0.55, 4.31, 33.37], [-0.55, 1.25, 33.37], [-0.56, 1.21, 30.18], [-0.54, 4.25, 30.16], [-0.56, 4.41, 27.19], [-0.56, 1.17, 27.3], [-6.42, 1.26, 48.78], [-6.42, -1.8, 48.8], [-6.42, -1.81, 45.87], [-6.42, 1.24, 45.87], [-6.42, 1.25, 42.67], [-6.42, -1.8, 42.67], [-6.42, -1.8, 39.57], [-6.42, 1.25, 39.57], [-6.42, 1.25, 36.47], [-6.42, -1.8, 36.47], [-6.42, -1.8, 33.37], [-6.42, 1.25, 33.37], [-6.4, 1.21, 30.18], [-6.42, -1.86, 30.17], [-6.4, -1.7, 27.18], [-6.4, 1.17, 27.3], [-3.48, 4.32, 48.78], [-3.48, 1.26, 48.8], [-3.48, 1.24, 45.87], [-3.48, 4.29, 45.87], [-3.48, 4.31, 42.67], [-3.48, 1.25, 42.67], [-3.48, 1.25, 39.57], [-3.48, 4.31, 39.57], [-3.48, 4.31, 36.47], [-3.48, 1.25, 36.47], [-3.48, 1.25, 33.37], [-3.48, 4.31, 33.37], [-3.48, 4.29, 30.2], [-3.48, 1.24, 30.28], [-3.49, 1.37, 27.14], [-3.49, 4.27, 27.2]], "relaxed_positions_A": [[-7.06, 2.04, 7.2], [-5.3, 1.02, 7.78], [-7.06, -0.0, 9.56], [-5.29, 1.02, 11.35], [-7.06, 2.04, 11.87], [-5.29, 1.02, 13.5], [-7.05, 2.04, 14.02], [-7.05, 0.0, 15.81], [-7.05, 2.04, 17.6], [-5.29, 1.02, 18.13], [-7.05, 2.04, 19.75], [-5.28, 1.02, 20.28], [-7.04, 0.01, 22.02], [-5.33, 1.02, 23.88], [-7.09, 2.09, 24.33], [-3.53, 2.04, 7.2], [-1.77, 1.02, 7.78], [-3.53, -0.0, 9.56], [-1.77, 1.02, 11.35], [-3.53, 2.04, 11.87], [-1.76, 1.02, 13.5], [-3.53, 2.04, 14.02], [-3.53, 0.0, 15.81], [-3.53, 2.04, 17.6], [-1.76, 1.02, 18.13], [-3.53, 2.04, 19.76], [-1.77, 1.02, 20.28], [-3.53, -0.01, 22.12], [-1.72, 1.02, 23.86], [-3.52, 1.98, 24.52], [-5.29, -1.02, 7.2], [-3.53, 4.07, 7.78], [-5.3, 3.05, 9.56], [-3.53, 4.07, 11.35], [-5.3, -1.02, 11.87], [-3.53, 4.07, 13.5], [-5.29, -1.02, 14.02], [-5.29, 3.05, 15.81], [-5.29, -1.02, 17.6], [-3.53, 4.07, 18.13], [-5.28, -1.02, 19.76], [-3.53, 4.07, 20.29], [-5.26, 3.06, 22.09], [-3.52, 4.09, 24.04], [-5.35, -1.01, 24.44], [-0.0, 2.04, 7.2], [-7.06, -2.04, 7.78], [-0.0, -0.0, 9.56], [-7.06, -2.04, 11.35], [-0.0, 2.04, 11.87], [-7.05, -2.04, 13.5], [0.0, 2.04, 14.02], [0.0, 0.0, 15.81], [0.0, 2.04, 17.6], [-7.05, -2.04, 18.13], [-0.0, 2.04, 19.75], [-7.05, -2.03, 20.26], [-0.01, 0.01, 22.02], [-7.07, -2.02, 23.75], [-8.78, -0.97, 24.33], [-1.77, 5.09, 7.2], [-0.0, 4.07, 7.78], [-1.77, 3.05, 9.56], [-0.0, 4.07, 11.35], [-1.77, 5.09, 11.87], [0.0, 4.07, 13.5], [-1.76, 5.09, 14.02], [-1.76, 3.05, 15.81], [-1.76, 5.09, 17.6], [0.0, 4.07, 18.13], [-1.77, 5.09, 19.76], [-0.0, 4.08, 20.26], [-1.79, 3.06, 22.08], [-8.81, 1.03, 23.75], [-1.7, 5.1, 24.43], [-0.54, 1.21, 48.76], [-0.54, 4.26, 48.78], [-0.54, 4.24, 45.85], [-0.54, 1.18, 45.84], [-0.54, 1.2, 42.65], [-0.54, 4.25, 42.65], [-0.54, 4.25, 39.55], [-0.54, 1.2, 39.55], [-0.54, 1.2, 36.45], [-0.54, 4.25, 36.45], [-0.54, 4.25, 33.35], [-0.54, 1.2, 33.35], [-0.55, 1.16, 30.2], [-0.55, 4.2, 30.15], [-0.56, 4.34, 27.22], [-0.57, 1.11, 27.27], [-6.42, 1.21, 48.76], [-6.42, -1.85, 48.78], [-6.42, -1.87, 45.85], [-6.42, 1.18, 45.84], [-6.42, 1.2, 42.65], [-6.42, -1.86, 42.65], [-6.42, -1.86, 39.55], [-6.42, 1.2, 39.55], [-6.42, 1.2, 36.45], [-6.42, -1.86, 36.45], [-6.42, -1.86, 33.35], [-6.42, 1.2, 33.35], [-6.41, 1.16, 30.2], [-6.41, -1.91, 30.16], [-6.4, -1.77, 27.22], [-6.4, 1.11, 27.27], [-3.48, 4.26, 48.76], [-3.48, 1.2, 48.78], [-3.48, 1.19, 45.85], [-3.48, 4.24, 45.84], [-3.48, 4.25, 42.65], [-3.48, 1.2, 42.65], [-3.48, 1.2, 39.55], [-3.48, 4.25, 39.55], [-3.48, 4.25, 36.45], [-3.48, 1.2, 36.45], [-3.48, 1.2, 33.35], [-3.48, 4.25, 33.35], [-3.48, 4.25, 30.24], [-3.48, 1.2, 30.26], [-3.48, 1.3, 27.23], [-3.49, 4.22, 27.16]], "largest_force_eV_per_A": 0.026}, "notes_on_the_results": {"warnings": ["Spin–orbit coupling may close or invert PbSe's gap, so its edges may be out by a few tenths of an eV.", "The comparison with measurements had no search of the whole zone, and took every spin–orbit shift from r²SCAN, so it doesn't test how the edges of PbSe are found here."]}, "run_times": ["structure search with the learned potential PET-MAD and D3 (123 atoms): 108 s on 16 vCPUs (Intel Xeon).", "r²SCAN+rVV10 potentials and edges of a bulk crystal in our DFT code, 2 runs (2 to 10 atoms): 4 to 7 s each on 16 vCPUs (AMD EPYC, Intel Xeon).", "HSE06 band edges of a bulk crystal in our DFT code, 2 runs (2 to 10 atoms): 6 to 10 s each on 16 vCPUs (AMD EPYC).", "r²SCAN+rVV10 relaxation of a slab in our DFT code, 3 runs (48 to 123 atoms): 43 to 451 s each on 16 vCPUs (AMD EPYC, Intel Xeon).", "r²SCAN+rVV10 single point of a slab in our DFT code, 3 runs (48 to 123 atoms): 65 to 263 s each on 16 vCPUs (Intel Xeon).", "HSE06 band edges of Sc₂O₂S, at listed points and over the zone, in our DFT code (10 atoms): 13 s on 16 vCPUs (AMD EPYC).", "HSE06 band edges of PbSe, at listed points and over the zone, in our DFT code (2 atoms): 9 s on 16 vCPUs (Intel Xeon).", "HSE06 band edges of PbSe over the zone, without and with spin–orbit coupling, each started from r²SCAN, in our DFT code (2 atoms): 41 s on 16 vCPUs (Intel Xeon)."]}